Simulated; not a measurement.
{"series": "Wet etching by HO₂⁻, as an oxidant, with 3 further water molecules: Si(SiH₃)–H, with H or OH on the centre", "what_changes": "the number of OH groups on the centre", "about": "These values are gathered from the members' own records, and the series may have further members that aren't given here. A pair of members is compared in the methods that have both. The methods disagree on it if two put it in opposite orders, each by more than any stated margin, and it's otherwise too close to tell if one is within that margin. Signs are counted likewise. A percentage is null where the mean size is within the margin. Agreement between methods doesn't show that they're right.", "quantities": [{"quantity": "the free-energy barrier at 25 °C, in kJ/mol, as the largest rise from the separate reactants, their complex or an intermediate", "methods_and_checks": ["Each cluster is a free molecule, whose name gives the bond that breaks after a dash, or as atoms 1 and 2 of its SMILES, and one step's rate isn't a film's etch rate. The functionals' values are def2-TZVPD single points by PySCF 2.15.1, in SMD water unless another continuum is named, on B3LYP-D4's structures, which a learned potential proposed, and with B3LYP-D4's vibrations. Any CCSD(T) is Psi4 1.11's DLPNO, with MP2's correction to the basis limit and ωB97M-V's solvation. The separate reactants are the cluster alone, and the etchant with its waters, each at 1 mol/L but for water, which is pure. Every method's barrier is along the path whose top is the lowest found by ωB97M-V, though it may start from a minimum beside that path, and every method's highest free energy is on that same path, which needn't be the lowest by the other methods. These calculations missed their check against measurements. ωB97M-V's barriers are 13 kJ/mol (17%) off on average for molecules in water, and order 49 of 53 clearly different pairs rightly, but its differences are about as far off as the measured ones are large. Against films' etch rates it's 27 kJ/mol (30%) off for Si, Ge and their compounds, and 44 (54%) too low for metals' oxides. It orders only 24 of 35 clear pairs of films rightly, and wrongly makes nitride faster than silica in dilute HF, and Ge slower than Si in H₂O₂.", "In our oxidations by peroxides, ωB97M-V is on average 14 kJ/mol (about 12% of the barrier) above CCSD(T) at 100 highest saddles whose O–O is over 1.7 Å, by up to 49, but on average level with it at 292 shorter ones. So a barrier with a long O–O is probably too high, and its choice between two mechanisms with unlike O–O lengths is unreliable.", "The products' complex is the lowest oxidised form that was found, which may lie further steps beyond the last saddle."], "members": [{"member": "SiH₂(SiH₃)–H", "note": "Oxidation in several steps.", "ωB97M-V": 97.9, "PBE0-D3(BJ)": 81.6, "r²SCAN-D4": 50.5, "LC-ωPBE-D3(BJ)": 121.4, "CCSD(T)": 84.7, "ωB97M-V in C-PCM": 90.6}, {"member": "SiH(SiH₃)(OH)–H", "note": "Oxidation in several steps.", "ωB97M-V": 66.2, "PBE0-D3(BJ)": 51.7, "r²SCAN-D4": 31.2, "LC-ωPBE-D3(BJ)": 92.3, "CCSD(T)": 53.8, "ωB97M-V in C-PCM": 59.8}, {"member": "Si(SiH₃)(OH)₂–H", "note": "Oxidation in several steps.", "ωB97M-V": 63.9, "PBE0-D3(BJ)": 53.7, "r²SCAN-D4": 32.7, "LC-ωPBE-D3(BJ)": 86.5, "CCSD(T)": 50.3, "ωB97M-V in C-PCM": 59.1}], "agreement": {"margin": 4.0, "all methods": {"on_each_member's_sign": {"agree": 3, "disagree": 0}, "on_each_pair's_order": {"agree": 2, "disagree": 0, "too_close_to_tell": 1}}, "PBE0-D3(BJ) against ωB97M-V": {"on_each_member's_sign": {"agree": 3, "disagree": 0}, "on_each_pair's_order": {"agree": 2, "disagree": 0, "too_close_to_tell": 1}, "mean_difference": -13.7, "mean_absolute_difference_as_percent_of_the_mean_size": 18.0, "mean_absolute_difference_in_changes_between_members_as_percent_of_their_mean_size": 17.9}, "r²SCAN-D4 against ωB97M-V": {"on_each_member's_sign": {"agree": 3, "disagree": 0}, "on_each_pair's_order": {"agree": 2, "disagree": 0, "too_close_to_tell": 1}, "mean_difference": -37.9, "mean_absolute_difference_as_percent_of_the_mean_size": 49.8, "mean_absolute_difference_in_changes_between_members_as_percent_of_their_mean_size": 47.6}, "LC-ωPBE-D3(BJ) against ωB97M-V": {"on_each_member's_sign": {"agree": 3, "disagree": 0}, "on_each_pair's_order": {"agree": 2, "disagree": 0, "too_close_to_tell": 1}, "mean_difference": 24.1, "mean_absolute_difference_as_percent_of_the_mean_size": 31.7, "mean_absolute_difference_in_changes_between_members_as_percent_of_their_mean_size": 10.3}, "CCSD(T) against ωB97M-V": {"on_each_member's_sign": {"agree": 3, "disagree": 0}, "on_each_pair's_order": {"agree": 2, "disagree": 0, "too_close_to_tell": 1}, "mean_difference": -13.1, "mean_absolute_difference_as_percent_of_the_mean_size": 17.2, "mean_absolute_difference_in_changes_between_members_as_percent_of_their_mean_size": 3.5}, "ωB97M-V in C-PCM against ωB97M-V": {"on_each_member's_sign": {"agree": 3, "disagree": 0}, "on_each_pair's_order": {"agree": 2, "disagree": 0, "too_close_to_tell": 1}, "mean_difference": -6.17, "mean_absolute_difference_as_percent_of_the_mean_size": 8.1, "mean_absolute_difference_in_changes_between_members_as_percent_of_their_mean_size": 7.4}}}, {"quantity": "the path's highest free energy above the separate reactants at 25 °C, in kJ/mol", "methods_and_checks": ["Each cluster is a free molecule, whose name gives the bond that breaks after a dash, or as atoms 1 and 2 of its SMILES, and one step's rate isn't a film's etch rate. The functionals' values are def2-TZVPD single points by PySCF 2.15.1, in SMD water unless another continuum is named, on B3LYP-D4's structures, which a learned potential proposed, and with B3LYP-D4's vibrations. Any CCSD(T) is Psi4 1.11's DLPNO, with MP2's correction to the basis limit and ωB97M-V's solvation. The separate reactants are the cluster alone, and the etchant with its waters, each at 1 mol/L but for water, which is pure. Every method's barrier is along the path whose top is the lowest found by ωB97M-V, though it may start from a minimum beside that path, and every method's highest free energy is on that same path, which needn't be the lowest by the other methods. These calculations missed their check against measurements. ωB97M-V's barriers are 13 kJ/mol (17%) off on average for molecules in water, and order 49 of 53 clearly different pairs rightly, but its differences are about as far off as the measured ones are large. Against films' etch rates it's 27 kJ/mol (30%) off for Si, Ge and their compounds, and 44 (54%) too low for metals' oxides. It orders only 24 of 35 clear pairs of films rightly, and wrongly makes nitride faster than silica in dilute HF, and Ge slower than Si in H₂O₂.", "In our oxidations by peroxides, ωB97M-V is on average 14 kJ/mol (about 12% of the barrier) above CCSD(T) at 100 highest saddles whose O–O is over 1.7 Å, by up to 49, but on average level with it at 292 shorter ones. So a barrier with a long O–O is probably too high, and its choice between two mechanisms with unlike O–O lengths is unreliable.", "The products' complex is the lowest oxidised form that was found, which may lie further steps beyond the last saddle."], "members": [{"member": "SiH₂(SiH₃)–H", "ωB97M-V": 97.9, "PBE0-D3(BJ)": 81.6, "r²SCAN-D4": 50.5, "LC-ωPBE-D3(BJ)": 121.4, "CCSD(T)": 84.7, "ωB97M-V in C-PCM": 90.6}, {"member": "SiH(SiH₃)(OH)–H", "ωB97M-V": 66.2, "PBE0-D3(BJ)": 51.3, "r²SCAN-D4": 27.3, "LC-ωPBE-D3(BJ)": 92.3, "CCSD(T)": 53.8, "ωB97M-V in C-PCM": 57.0}, {"member": "Si(SiH₃)(OH)₂–H", "ωB97M-V": 61.4, "PBE0-D3(BJ)": 45.2, "r²SCAN-D4": 20.6, "LC-ωPBE-D3(BJ)": 86.5, "CCSD(T)": 49.0, "ωB97M-V in C-PCM": 50.0}], "agreement": {"margin": 4.0, "all methods": {"on_each_member's_sign": {"agree": 3, "disagree": 0}, "on_each_pair's_order": {"agree": 3, "disagree": 0}}, "PBE0-D3(BJ) against ωB97M-V": {"on_each_member's_sign": {"agree": 3, "disagree": 0}, "on_each_pair's_order": {"agree": 3, "disagree": 0}, "mean_difference": -15.8, "mean_absolute_difference_as_percent_of_the_mean_size": 21.0, "mean_absolute_difference_in_changes_between_members_as_percent_of_their_mean_size": 3.8}, "r²SCAN-D4 against ωB97M-V": {"on_each_member's_sign": {"agree": 3, "disagree": 0}, "on_each_pair's_order": {"agree": 3, "disagree": 0}, "mean_difference": -42.4, "mean_absolute_difference_as_percent_of_the_mean_size": 56.4, "mean_absolute_difference_in_changes_between_members_as_percent_of_their_mean_size": 23.3}, "LC-ωPBE-D3(BJ) against ωB97M-V": {"on_each_member's_sign": {"agree": 3, "disagree": 0}, "on_each_pair's_order": {"agree": 3, "disagree": 0}, "mean_difference": 24.9, "mean_absolute_difference_as_percent_of_the_mean_size": 33.1, "mean_absolute_difference_in_changes_between_members_as_percent_of_their_mean_size": 7.1}, "CCSD(T) against ωB97M-V": {"on_each_member's_sign": {"agree": 3, "disagree": 0}, "on_each_pair's_order": {"agree": 3, "disagree": 0}, "mean_difference": -12.7, "mean_absolute_difference_as_percent_of_the_mean_size": 16.9, "mean_absolute_difference_in_changes_between_members_as_percent_of_their_mean_size": 2.2}, "ωB97M-V in C-PCM against ωB97M-V": {"on_each_member's_sign": {"agree": 3, "disagree": 0}, "on_each_pair's_order": {"agree": 3, "disagree": 0}, "mean_difference": -9.3, "mean_absolute_difference_as_percent_of_the_mean_size": 12.4, "mean_absolute_difference_in_changes_between_members_as_percent_of_their_mean_size": 11.2}}}]}